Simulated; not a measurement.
{"reaction": "MoOCl4 + CH3SH → MoO(CH3S)Cl3 + HCl", "what": "Protolysis in the gas: the CH3S of CH3SH takes the place of Cl on Mo, and that leaves with its H.", "about": "One reaction of two uncharged molecules in the gas. The first is a precursor for atomic layer or chemical vapour deposition, a fragment of one or the product of its earlier exchanges, and the other a co-reactant, etchant, by-product or radical that it may meet. Such reactions run where doses overlap, and are only analogues of those on a surface. The reaction was listed by rule, so the same pair may react faster in another way, and its molecules may never have been made. Each is taken as a monomer, though some, such as BH3 and many of Al's, dimerise. Formulas show which atoms are joined, and no multiple bonds.", "method": {"program": "PySCF 2.15.1, in Gaussian basis sets with density fitting. Elements beyond Kr have scalar-relativistic core potentials, and lighter ones no relativity.", "search": "The learned potential OrbMol-v2 searched each molecule's shapes, conformers and spins. It sought the path from random guesses with the bonds half made, and by drawing the free molecules together, and followed each saddle down on both sides. Isomers of one complex are taken to interconvert freely.", "structures": "The lowest few forms of each molecule and the lowest path's saddles were relaxed in ωB97X-D3(BJ), in def2-TZVP with def2-SVP on C and H. So were that path's intermediates, and the reactants' complex and the deepest one where the potential binds them by over 34 kJ/mol, in one whole spin. That functional also gave the harmonic vibrations (by finite differences), the dipoles, the Mayer bond orders and the Hirshfeld charges, whose free atoms are spherical, spin-restricted Hartree–Fock ones.", "energies": "Single points on those structures in def2-TZVPD, with no counterpoise correction. ωB97M-V is the main method, and each molecule has the spin that is lowest in it. Open shells are unrestricted, and so is a singlet saddle, pair's complex or molecule with a partly filled d shell, where ωB97X-D3(BJ) finds that lower. Those states were tested for stability only in that functional, from which the others start. The d⁰ molecules of Cr, Ru and Os were tested too, unless a doubt says otherwise, but are taken as open shells only where all four functionals prefer that by 8 kJ/mol or more, since exact exchange favours it. Other singlet molecules are restricted and untested. r²SCAN has no exact exchange, and usually puts barriers too low. Spin–orbit coupling is left out, but for the levels of free O, OH and halogen atoms, which are from separate first-order PBE0 runs in our DFT code.", "CCSD(T)": "On restricted Hartree–Fock orbitals with a frozen core, in def2-TZVPP, plus MP2's change on going to def2-QZVPP. It isn't extrapolated to a complete basis. Transition metals' outer s and p shells, and the d shells of Ga to Br and In to I, are correlated in these valence bases with no counterpoise correction, which overbinds their saddles and complexes (by up to 26 kJ/mol, or 39%, in a few tests in MP2).", "thermal_terms": "Ideal gases at 1 bar, of rigid rotors with unscaled harmonic vibrations, each in one conformer. The entropy of modes under about 100 cm⁻¹ is damped by Grimme's formula. All the methods share these terms.", "rates": "Transition-state theory from the free reactants over each saddle, with Eckart's tunnelling. That is in series with their meeting, as hard spheres 5 Å across, and with the products' parting, by detailed balance with such a meeting (or for a single product, with its falling apart at kT/h). They're forward rates, in the limit of high pressure, with any complex in a steady state. An error of 10 kJ/mol changes one eightfold at 300 °C. The shared entropies' error can be tenfold too, and isn't in the spread."}, "known_errors": ["Against measurements on small molecules, ωB97M-V missed three of our five marks. Its reaction enthalpies are off by 7 kJ/mol on average (8%) in 27 cases with no transition metal, which passed, and by 20 (24%) in 14 with one, which missed. Its 16 rates of abstraction are off threefold on average, which passed. Its 12 other rates are off twentyfold, and their changes between like cases by 106%, which missed. The worst are its only two of transition metals: Ti(NMe2)4 with NH3 is ten million times too slow, for no known reason, and Fe(CO)4 with H2, which changes spin, 20,000 times too fast. Its 20 activation energies are off by 7 kJ/mol (42%), which missed. In that order CCSD(T), which lacks that Ti case, is off by 6%, 16%, elevenfold, eightfold and 21%. Four more cases have no calculated rate. Nearly all the rates are of silanes and germanes, and none is of Mo, W, Ru, Rh or Ir, nor of an exchange between centres, a silylation, an addition to an oxo or a transfer of O.", "In 47 random cases with a rate, most of them small, a separate search from other random starts gave one over ten times higher in 1 (2%), by 300,000 times, and over ten times lower in 2.", "DFT refines only the potential's lowest saddle for a stage, unless that fails. "], "molecules": {"MoOCl4": {"spin": "singlet", "reacting_bonds": ["Mo–Cl 2.27 Å, order 1.09"], "charges_e": ["Mo +0.82"], "dipole_D": 0.01, "symmetry_number": 4}, "CH3SH": {"spin": "singlet", "reacting_bonds": ["H–S 1.34 Å, order 0.98"], "dipole_D": 1.59, "symmetry_number": 1}, "MoO(CH3S)Cl3": {"spin": "singlet", "reacting_bonds": ["Mo–S 2.28 Å, order 1.39"], "charges_e": ["Mo +0.75"], "dipole_D": 4.06, "symmetry_number": 1}, "HCl": {"spin": "singlet", "reacting_bonds": ["H–Cl 1.28 Å, order 0.99"], "dipole_D": 1.26, "symmetry_number": 1}}, "reaction_enthalpy_at_298_K_kJ_mol": {"ωB97M-V": -6.5, "PW6B95-D3(BJ)": -11.4, "PBE0-D3(BJ)": -12.9, "r²SCAN-D4": -7.1, "CCSD(T)": -21.3, "range": "14.8 kJ/mol, 125% of their mean size", "signs": "agree"}, "of_which_zero_point_kJ_mol": -3.7, "reaction_entropy_at_298_K_J_mol_K": -15.9, "ωB97M-V_reaction_free_energy_at_1_bar_kJ_mol": {"100 °C": -0.4, "200 °C": 1.5, "300 °C": 3.2, "400 °C": 4.9}, "paths": [{"whole_spin": "singlet", "tries": 192, "path": "The lowest found. A lower one may exist.", "stages": [{"saddle_between": "the reactants' complex and the products' complex, by descents in DFT", "imaginary_mode_cm-1": "666i", "enthalpy_over_the_free_reactants_at_298_K_kJ_mol": {"ωB97M-V": 13.4, "PW6B95-D3(BJ)": 6.4, "PBE0-D3(BJ)": -2.6, "r²SCAN-D4": -0.4, "CCSD(T)": 8.0, "range": "16.0 kJ/mol, of values near zero", "signs": "differ"}, "of_which_zero_point_kJ_mol": -3.5, "entropy_at_298_K_J_mol_K": -170.1, "parting": ["Mo–Cl 2.76 Å, order 0.49", "H–S 1.60 Å, order 0.47"], "forming": ["Mo–S 2.51 Å, order 0.80", "H–Cl 1.58 Å, order 0.44"], "charge_on_the_first_reactants_atoms_e": -0.09, "structure_Å": "Mo 0.00 0.00 0.00; Cl 1.40 0.66 -2.29; Cl 0.48 2.10 0.59; Cl -1.78 0.46 -1.31; Cl 2.02 -0.89 0.57; O -0.84 -0.59 1.27; C -1.08 -2.18 -2.66; H -1.09 -1.31 -3.32; H -0.86 -3.09 -3.24; H -2.05 -2.29 -2.16; S 0.24 -2.05 -1.44; H 1.06 -0.87 -2.14"}], "lowest_complexes_found": [{"what": "the reactants' complex", "enthalpy_over_the_free_reactants_at_298_K_kJ_mol": {"ωB97M-V": -50.6, "PW6B95-D3(BJ)": -53.1, "PBE0-D3(BJ)": -52.3, "r²SCAN-D4": -47.7, "range": "5.4 kJ/mol, 11% of their mean size", "signs": "agree"}, "entropy_at_298_K_J_mol_K": -153.7, "parting": ["Mo–Cl 2.29 Å, order 1.05", "H–S 1.34 Å, order 0.95"], "forming": ["Mo–S 2.83 Å, order 0.43", "H–Cl 2.98 Å, order 0.00"], "charge_on_the_first_reactants_atoms_e": -0.15}]}], "rates": {"°C": [100, 200, 300, 400], "log10_rate_constant_cm3_per_molecule_and_s": {"ωB97M-V": [-17.1, -16.5, -16.1, -15.8], "PW6B95-D3(BJ)": [-16.1, -15.7, -15.5, -15.3], "PBE0-D3(BJ)": [-15.0, -14.8, -14.7, -14.6], "r²SCAN-D4": [-15.2, -15.0, -14.9, -14.7], "CCSD(T)": [-16.3, -15.9, -15.6, -15.4], "range": [2.1, 1.7, 1.4, 1.2]}, "ωB97M-V_log10_chance_per_collision": [-7.6, -7.1, -6.8, -6.5], "ωB97M-V_limited_at_300_°C_by": "a saddle", "ωB97M-V_tunnelling_factor_at_the_highest_saddle": [1.4, 1.2, 1.2, 1.1]}, "run_times": ["search over shapes, conformers and spins, with the learned potential OrbMol-v2, 4 runs (2 to 10 atoms): 10 to 31 s each on 4 vCPUs (AMD EPYC).", "ωB97X-D3(BJ) relaxations and vibrations, and single points in four functionals, in PySCF, 2 runs (6 to 10 atoms): 326 to 1,385 s each on 8 vCPUs (AMD EPYC).", "ωB97X-D3(BJ) relaxations and vibrations, and single points in four functionals, in PySCF, 2 runs (2 to 6 atoms): 8 to 39 s each on 4 vCPUs (AMD EPYC).", "search for a reaction's path, with the learned potential OrbMol-v2, 2 runs (12 atoms): 177 to 499 s each on 16 vCPUs (AMD EPYC, Intel Xeon).", "ωB97X-D3(BJ) saddle search and vibrations, and single points in four functionals, in PySCF (12 atoms): 4,135 s on 8 vCPUs (AMD EPYC).", "ωB97X-D3(BJ) relaxation of a complex, its vibrations, and single points in four functionals, in PySCF (12 atoms): 1,766 s on 8 vCPUs (AMD EPYC).", "CCSD(T) in a triple-zeta basis, and MP2 in that and a quadruple-zeta one, in PySCF (12 atoms): 4,365 s on 32 vCPUs (AMD EPYC).", "CCSD(T) in a triple-zeta basis, and MP2 in that and a quadruple-zeta one, in PySCF (6 atoms): 504 s on 8 vCPUs (AMD EPYC).", "CCSD(T) in a triple-zeta basis, and MP2 in that and a quadruple-zeta one, in PySCF, 2 runs (2 to 6 atoms): 4 to 28 s each on 4 vCPUs (AMD EPYC).", "CCSD(T) in a triple-zeta basis, and MP2 in that and a quadruple-zeta one, in PySCF (10 atoms): 2,393 s on 16 vCPUs (AMD EPYC)."]}